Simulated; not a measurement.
{"material": "amorphous Al₅₇Si₃₈Ti₅ oxynitride with 37% N", "family": "silicate, aluminate and oxynitride glasses", "design": {"Al": 57, "Mg": 0, "Sr": 0, "La": 0, "Y": 0, "Sc": 0, "Ta": 0, "Ti": 5, "nitrogen": 37}, "nominal_atomic_percent": {"Al": 23.29, "Si": 15.53, "Ti": 2.04, "O": 37.26, "N": 21.88}, "method": "One small cell of this glass, which a learned potential quenched from the melt. r²SCAN in the DFT code relaxed the atoms without spin, in a cell whose volume the potential had set, and HSE06 was run on the result. A gap lies between a cell's highest filled and lowest empty levels at Γ, so tail and defect states count. The formation energy is from the elements' crystals and O₂ and N₂ molecules, with no correction. The quench is many orders of magnitude faster than any real melt's, and the glass has no hydrogen or pores, so a deposited film may be denser or lighter. This composition may crystallise, unmix or lose nitrogen when it is really melted.", "check_against_measurements": "None of these values has been checked against measurements.", "atoms_in_the_cell": {"Al": 18, "N": 18, "O": 30, "Si": 13, "Ti": 2}, "shows_crystalline_order": false, "formation_energy_ev_per_atom": -2.256, "r2scan_gap_ev": 1.733, "hse06_gap_ev": 2.775, "relaxation": {"converged": true, "steps": 6, "energy_change_ev": -0.147, "largest_force_left_ev_per_angstrom": 0.04}, "structure_from_the_learned_potential": {"cubic_cell_side_angstrom": 9.874, "positions_angstrom": {"Al": [[1.774, 7.873, 0.966], [9.597, 6.292, 1.167], [4.184, 4.041, 9.168], [2.65, 4.821, 1.433], [8.341, 0.477, 4.687], [4.586, 7.996, 5.316], [3.464, 7.031, 8.335], [2.434, 1.937, 1.686], [9.835, 7.774, 3.872], [6.149, 8.329, 7.83], [0.703, 0.643, 6.678], [8.313, 0.676, 8.12], [2.858, 2.566, 5.324], [4.897, 4.923, 3.665], [9.69, 3.006, 0.352], [7.191, 2.286, 2.903], [6.819, 9.773, 0.845], [5.771, 1.154, 5.977]], "N": [[5.862, 6.648, 4.358], [8.892, 5.03, 0.042], [8.504, 2.216, 9.042], [3.641, 3.167, 0.889], [9.21, 1.534, 3.348], [5.853, 3.643, 2.796], [6.681, 6.094, 1.453], [2.019, 7.886, 8.93], [3.813, 6.764, 6.523], [5.799, 8.519, 1.934], [1.591, 2.21, 6.668], [3.273, 4.156, 7.56], [2.064, 1.726, 3.73], [1.006, 9.034, 2.764], [0.367, 4.749, 7.097], [6.096, 3.753, 9.726], [6.197, 1.431, 1.501], [3.677, 9.007, 3.99]], "O": [[5.62, 4.758, 6.122], [1.449, 6.13, 1.436], [7.661, 4.497, 7.736], [5.008, 7.703, 9.039], [4.284, 1.767, 5.608], [8.167, 5.388, 5.308], [8.786, 0.754, 6.351], [0.056, 9.581, 8.148], [8.295, 8.637, 4.246], [0.597, 6.542, 4.913], [1.275, 9.483, 5.374], [6.857, 7.02, 6.958], [0.73, 1.341, 1.066], [3.486, 4.358, 4.846], [9.241, 6.963, 8.0], [7.126, 9.406, 8.898], [6.826, 1.332, 4.515], [6.51, 1.938, 7.426], [8.399, 9.6, 1.55], [3.494, 0.547, 1.701], [3.703, 5.688, 9.694], [3.978, 5.617, 2.339], [8.263, 3.442, 1.754], [1.263, 3.511, 2.1], [8.905, 6.763, 2.696], [3.441, 7.947, 1.471], [9.829, 7.898, 0.417], [5.53, 9.235, 6.376], [1.283, 3.461, 9.266], [0.304, 3.883, 4.527]], "Si": [[0.631, 2.723, 3.477], [9.743, 0.366, 2.107], [1.571, 3.588, 7.659], [9.023, 5.323, 8.192], [9.803, 5.183, 5.464], [6.711, 5.96, 5.774], [7.363, 4.602, 0.909], [3.982, 5.078, 6.303], [2.119, 9.792, 4.0], [7.182, 3.064, 8.423], [5.312, 2.836, 1.363], [0.39, 8.054, 8.68], [4.204, 9.132, 2.351]], "Ti": [[7.063, 7.381, 2.967], [4.979, 6.8, 0.963]]}}, "structure_relaxed_by_dft": {"cubic_cell_side_angstrom": 9.874, "positions_angstrom": {"Al": [[1.79, 7.867, 0.97], [9.588, 6.294, 1.176], [4.18, 4.035, 9.181], [2.637, 4.81, 1.429], [8.351, 0.48, 4.698], [4.576, 8.014, 5.31], [3.453, 7.019, 8.316], [2.436, 1.915, 1.669], [9.832, 7.766, 3.875], [6.151, 8.318, 7.826], [0.712, 0.661, 6.678], [8.301, 0.695, 8.119], [2.87, 2.564, 5.311], [4.919, 4.934, 3.676], [9.695, 3.021, 0.376], [7.181, 2.27, 2.917], [6.829, 9.797, 0.829], [5.774, 1.172, 5.983]], "N": [[5.878, 6.679, 4.347], [8.867, 5.03, 0.051], [8.507, 2.219, 9.072], [3.645, 3.161, 0.907], [9.216, 1.52, 3.341], [5.859, 3.636, 2.814], [6.659, 6.095, 1.501], [2.034, 7.889, 8.943], [3.824, 6.766, 6.511], [5.805, 8.55, 1.944], [1.6, 2.228, 6.653], [3.295, 4.159, 7.565], [2.082, 1.735, 3.701], [1.011, 9.02, 2.764], [0.364, 4.74, 7.1], [6.089, 3.755, 9.731], [6.188, 1.429, 1.52], [3.671, 9.042, 3.994]], "O": [[5.616, 4.76, 6.032], [1.444, 6.123, 1.448], [7.654, 4.503, 7.739], [5.03, 7.636, 9.024], [4.29, 1.776, 5.608], [8.17, 5.377, 5.298], [8.795, 0.778, 6.358], [0.058, 9.583, 8.155], [8.307, 8.647, 4.238], [0.6, 6.541, 4.924], [1.261, 9.504, 5.362], [6.857, 7.014, 6.946], [0.746, 1.306, 1.058], [3.471, 4.372, 4.846], [9.262, 6.959, 7.999], [7.107, 9.421, 8.883], [6.833, 1.322, 4.522], [6.531, 1.947, 7.433], [8.406, 9.603, 1.53], [3.475, 0.518, 1.656], [3.679, 5.682, 9.712], [3.986, 5.585, 2.325], [8.239, 3.44, 1.772], [1.207, 3.497, 2.071], [8.894, 6.761, 2.7], [3.464, 7.931, 1.504], [9.843, 7.885, 0.413], [5.53, 9.241, 6.387], [1.28, 3.466, 9.264], [0.315, 3.892, 4.515]], "Si": [[0.627, 2.711, 3.479], [9.753, 0.347, 2.101], [1.585, 3.591, 7.658], [9.018, 5.329, 8.198], [9.805, 5.179, 5.465], [6.725, 5.964, 5.759], [7.33, 4.586, 0.942], [3.98, 5.085, 6.297], [2.108, 9.803, 3.995], [7.195, 3.067, 8.437], [5.303, 2.832, 1.398], [0.399, 8.053, 8.688], [4.202, 9.146, 2.358]], "Ti": [[7.05, 7.414, 2.931], [4.945, 6.773, 0.96]]}}, "run_times": ["a learned potential's quench at 7 K/ps in LAMMPS, 4 melts to a run, 4 runs (399 to 401 atoms): 3,653 to 3,988 s each on 4 vCPUs (AMD EPYC).", "a learned potential's quench of 6 small cells in LAMMPS (81 atoms): 290 s on 4 vCPUs (AMD EPYC).", "r²SCAN relaxation, 6 runs (78 to 81 atoms): 26 to 97 s each on 16 vCPUs (AMD EPYC, Intel Xeon).", "r²SCAN single point, 6 runs (78 to 81 atoms): 5 to 20 s each on 16 vCPUs (AMD EPYC, Intel Xeon).", "HSE06 single point, 6 runs (78 to 81 atoms): 14 to 44 s each on 16 vCPUs (AMD EPYC, Intel Xeon)."]}